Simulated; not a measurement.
{"title": "Diffusion of V through hexagonal MoC, as an interstitial", "series": ["Guests in hexagonal MoC, between the sites", "V in conducting carbides, between the sites"], "method": "Plane-wave PAW DFT in our DFT code, in a neutral periodic cell of the ideal crystal, of fixed size, at 0 K, with no zero-point energy or spin–orbit coupling. The learned potential PET-OMat-S 1.0 proposed starting structures, and gives none of the values. r²SCAN relaxed them with quicker settings: a 2×2×2 k-mesh, a smearing of 0.2 eV, coarser grids, larger cores for a host's late metals, and plane waves that fade out around 390 eV. r²SCAN's energies are single points at those structures, on a 6×6×6 mesh (interpolated from a coarser one) with that cutoff at 450 eV and a search for lower electronic and magnetic states, and are extrapolated from a smearing of 0.1 eV to none. PBEsol, RPBE and optB86b-vdW gave single points on the coarse mesh, with spin only where r²SCAN has moments and with those structures stretched to each one's own lattice, and take r²SCAN's correction for the mesh.", "search": "The potential found 11 forms and tried 62 paths between them. r²SCAN then made 24 relaxations, screened the saddles that could matter by single points, and made 18 climbing-image elastic bands, from bent starts. No saddle's vibrations were calculated. The search lets the guest push out a host atom that stays near, but adds no other defect to the ideal crystal. This is diffusion through the perfect lattice, while in a real film grain boundaries are often much faster.", "definitions": "The migration barrier is the highest saddle of the lowest path found on which the guest can travel without end, over the defect's lowest form. The highest saddle over the guest's own element is the solution energy plus the barrier. The guest comes from body-centred cubic V. The host's formation energy takes its carbon from diamond. A relaxation volume is by how much the defect would swell the crystal at a fixed shape (which the bulk modulus also assumes), and directions are on the conventional cell's three axes.", "known_errors": "Interstitials' barriers in compounds haven't been checked against measurements. In tests, a final mesh 1.6 times as dense moved 9 barriers by 0.01 eV on average (0.4% of their size, and 0.03 eV at most), and 21 vacancies' formation energies by 0.03 eV on average (1.4% of their size, and 0.13 eV at most). Cells of twice the size moved 14 barriers by 0.09 eV on average (3.0% of their size, and 0.39 eV at most), and 12 vacancies' formation energies by 0.07 eV on average (2.3% of their size, and 0.29 eV at most). VASP in our DFT code's place moved 7 barriers by 0.01 eV on average (0.3% of their size, and 0.02 eV at most), and 4 vacancies' formation energies by 0.01 eV on average (0.3% of their size, and 0.02 eV at most). The search can miss a lower path or form. Of 53 routes that a test searched again, twice as hard and with other potentials, 4 ended with a saddle or a resting form over 0.1 eV lower, and 2 with one that much higher, by up to 23% of the barrier. ", "host": {"name": "hexagonal MoC", "structure": "WC type", "space_group": "P-6m2 (187)", "r²SCAN lattice constants, Å": [2.912, 2.912, 2.817], "r²SCAN bulk modulus, GPa": 365, "supercell": "128 sites, at least 11.27 Å from their images", "formation energy, eV per atom": {"r²SCAN": -0.21, "PBEsol": -0.23, "RPBE": -0.18, "optB86b-vdW": -0.23}, "r²SCAN mean Bader charges, e": {"Mo": 1.34, "C": -1.34}, "r²SCAN chemical potentials, in eV from the pure elements'": {"Mo-rich": {"Mo": 0.0, "C": -0.43}, "C-rich": {"Mo": -0.43, "C": 0.0}}}, "values": {"migration barrier, eV": {"r²SCAN": 1.75, "PBEsol": 1.7, "RPBE": 1.63, "optB86b-vdW": 1.66}, "solution energy, eV": {"r²SCAN": 6.47, "PBEsol": 6.28, "RPBE": 6.32, "optB86b-vdW": 6.31}, "highest saddle over the guest's own element, eV": {"r²SCAN": 8.22, "PBEsol": 7.98, "RPBE": 7.96, "optB86b-vdW": 7.98}, "directions": "That barrier is for travel within the (0 0 1) plane or any equivalent.", "migration barrier in all three dimensions (an upper bound), eV": {"r²SCAN": 2.85, "PBEsol": 3.28, "RPBE": 2.93, "optB86b-vdW": 3.0}, "agreement": "r²SCAN, PBEsol, RPBE and optB86b-vdW put the migration barrier from 1.63 to 1.75 eV, a spread of 7% of r²SCAN's value."}, "rates": {"about": "Each is log₁₀ of a rate in s⁻¹, as ν exp(−E/kT) with that functional's energy. ν is 8.2 THz, the frequency in a sine-shaped well of the limiting hop's r²SCAN height, length and mass. That leaves out the entropy and the number of equivalent hops, which can add two or more decades, and an error of 0.1 eV is 0.75 decades at 400 °C.", "one interstitial's passages over the highest saddle": {"100 °C": {"r²SCAN": -10.7, "PBEsol": -10.1, "RPBE": -9.2, "optB86b-vdW": -9.5}, "400 °C": {"r²SCAN": -0.2, "PBEsol": 0.2, "RPBE": 0.7, "optB86b-vdW": 0.5}, "800 °C": {"r²SCAN": 4.7, "PBEsol": 4.9, "RPBE": 5.2, "optB86b-vdW": 5.1}}}, "the lowest form, in r²SCAN": {"form": "The guest lies off the sites, 0.88 Å from the nearest. Empty or shared site: C (0.9 Å from the guest). An atom of C (2.2 Å from the guest) lies off the sites, 1.61 Å from an atom of C.", "guest's nearest atoms' distances, Å": {"C": [2.17, 2.19, 2.19], "Mo": [2.25, 2.26, 2.27, 2.27]}, "guest's Bader charge, e": 0.7, "guest's Bader volume, Å³": 8.7, "guest's moment, μB": 0.0, "relaxation volume, Å³": 14.3, "atoms around the guest (x y z from it, Å)": "C 1.47 -1.60 0.00; C 1.45 1.63 0.00; C -1.48 1.62 0.00; Mo -1.66 -0.03 -1.53; Mo -1.66 -0.03 1.53; Mo 1.63 0.01 -1.58; Mo 1.63 0.01 1.58; Mo -0.02 2.47 -1.41; Mo -0.02 2.47 1.41; Mo -0.05 -2.52 -1.43; Mo -0.05 -2.52 1.44; C -0.04 -0.87 -2.84; C -0.04 -0.87 2.84; C 2.93 -0.94 0.00; C -3.00 -0.89 0.00"}, "the highest saddle, in r²SCAN": {"on a hop in which": "the guest moves 1.54 Å", "guest's nearest atoms' distances, Å": {"Mo": [2.16, 2.16, 2.52, 2.52, 2.53, 2.53], "C": [2.19, 2.48, 2.48]}, "guest's Bader charge, e": 0.78, "guest's Bader volume, Å³": 8.8, "guest's moment, μB": 0.0, "relaxation volume, Å³": 15.0, "atoms around the guest (x y z from it, Å)": "Mo 0.00 -1.41 1.64; Mo 0.00 -1.41 -1.64; C 0.00 2.19 0.00; C -1.43 -2.02 0.00; C 1.43 -2.02 0.00; Mo -1.52 1.38 1.46; Mo 1.52 1.38 1.46; Mo -1.52 1.38 -1.47; Mo 1.52 1.38 -1.47; C 0.00 0.48 2.83; C 0.00 0.48 -2.84; C -2.90 0.53 0.00; C 2.90 0.53 0.00; C -1.41 3.02 0.00; C 1.41 3.02 0.00; Mo -2.91 -1.18 1.41; Mo 2.91 -1.18 1.41; Mo -2.91 -1.18 -1.41; Mo 2.91 -1.18 -1.41"}, "path": {"about": "Energies here are r²SCAN's with the quicker settings, over form A, which is the lowest with the final ones. These hops can be repeated without end, and each round advances the guest by 2.91 Å along [1 1 0] on average.", "forms": {"A": {"energy, eV": 0.0, "form": "The guest lies off the sites, 0.88 Å from the nearest. Empty or shared site: C (0.9 Å from the guest). An atom of C (2.2 Å from the guest) lies off the sites, 1.61 Å from an atom of C."}, "B": {"energy, eV": 0.89, "form": "The guest lies off the sites, 1.68 Å from the nearest."}}, "hops": [{"from": "A", "to": "B", "in which": "an atom of C moves 1.55 Å", "top, eV": 1.36}, {"from": "B", "to": "A", "in which": "an atom of C moves 1.55 Å", "top, eV": 1.36}, {"from": "A", "to": "A", "in which": "the guest moves 1.54 Å", "top, eV": 1.68}]}, "run_times": ["r²SCAN relaxation of the perfect supercell, in our DFT code (128 atoms): 54 s on 16 vCPUs (AMD EPYC).", "r²SCAN single points at the full cutoff, on the fine mesh with a search for lower electronic states, and on the coarse mesh, in our DFT code (128 atoms): 450 s on 16 vCPUs (AMD EPYC).", "single points in PBEsol, RPBE, optB86b-vdW, in our DFT code (128 atoms): 96 s on 8 vCPUs (AMD EPYC).", "relaxations of a reference crystal or molecule in each functional, in our DFT code, 8 runs (1 to 8 atoms): 5 to 15 s each on 8 vCPUs (AMD EPYC).", "a search for forms and paths with the learned potential PET-OMat-S 1.0, which only proposes structures (129 atoms): 529 s on 8 vCPUs (Intel Xeon).", "a stretch of the search for the lowest path, which is many r²SCAN relaxations and elastic bands, in our DFT code (129 atoms): 735 s on one H100.", "r²SCAN single points at the full cutoff, on the fine mesh with a search for lower electronic states, and on the coarse mesh, in our DFT code, 3 runs (129 atoms): 32 to 42 s each on one H100.", "single points in PBEsol, RPBE, optB86b-vdW, in our DFT code (129 atoms): 21 s on one H100."]}